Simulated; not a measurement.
{"material": "amorphous As₅₄Se₃₄Te₁₂", "family": "chalcogenide glasses", "design": {"Ge": 0, "As": 54, "Sb": 0, "Si": 0, "Ga": 0, "chalcogens": {"Se": 74, "Te": 26}}, "nominal_atomic_percent": {"As": 54, "Se": 34.04, "Te": 11.96}, "method": "One small cell of this glass, which a learned potential quenched from the melt. r²SCAN-D3 in the DFT code relaxed the atoms without spin, in a cell whose volume the potential had set, and HSE06 was run on the result. A gap lies between a cell's highest filled and lowest empty levels at Γ. The gap without tail states leaves about four orbitals per hundred atoms out of each band. The formation energy is from the elements' crystals, with no correction. The quench is many orders of magnitude faster than any real melt's, and the glass has no hydrogen or pores, so a deposited film may be denser or lighter. This composition may crystallise or unmix when it is really melted. In tests r²SCAN-D3 lowered the potential's resting cells by 20 to 75 meV/atom, so the potential's structures are approximate.", "check_against_measurements": "None of these values has been checked against measurements.", "atoms_in_the_cell": {"As": 44, "Se": 28, "Te": 10}, "shows_crystalline_order": false, "formation_energy_ev_per_atom": 0.025, "r2scan_gap_ev": 1.133, "r2scan_gap_without_tail_states_ev": 1.565, "hse06_gap_ev": 1.567, "hse06_gap_without_tail_states_ev": 2.009, "relaxation": {"converged": true, "steps": 42, "energy_change_ev": -2.069, "largest_force_left_ev_per_angstrom": 0.048}, "structure_from_the_learned_potential": {"cubic_cell_side_angstrom": 13.531, "positions_angstrom": {"As": [[2.757, 7.259, 2.841], [0.985, 10.068, 1.483], [0.147, 13.513, 7.919], [8.468, 3.31, 1.355], [11.202, 9.994, 0.988], [2.582, 12.646, 5.124], [5.431, 1.106, 12.38], [6.934, 10.224, 6.436], [13.226, 2.769, 10.03], [6.352, 8.223, 5.078], [5.04, 6.734, 10.699], [3.904, 9.181, 8.479], [2.334, 12.82, 8.843], [4.013, 0.643, 1.874], [9.694, 3.416, 3.499], [7.449, 12.18, 4.953], [8.872, 1.198, 7.783], [1.789, 5.826, 4.657], [12.58, 10.735, 2.93], [11.401, 6.907, 9.672], [0.921, 2.124, 6.875], [10.207, 4.807, 10.292], [1.701, 7.869, 6.084], [3.124, 1.771, 11.744], [11.922, 5.981, 6.375], [7.229, 2.352, 9.269], [2.304, 1.967, 0.544], [7.413, 9.364, 9.829], [5.935, 9.172, 2.809], [5.112, 4.774, 13.428], [12.554, 13.167, 2.376], [12.787, 2.694, 0.063], [8.928, 4.815, 8.167], [9.403, 7.665, 12.541], [6.532, 2.563, 5.477], [7.93, 4.569, 4.87], [9.593, 12.4, 10.813], [0.149, 12.266, 5.771], [8.263, 11.566, 8.886], [1.933, 13.146, 11.325], [4.721, 3.674, 4.078], [10.005, 13.265, 2.575], [8.34, 8.973, 2.197], [10.008, 6.987, 7.596]], "Se": [[1.861, 2.942, 8.96], [2.712, 9.187, 4.334], [2.969, 7.035, 9.555], [2.221, 12.789, 2.738], [8.229, 6.917, 0.994], [5.132, 10.023, 10.383], [0.673, 7.664, 1.676], [6.383, 5.154, 3.082], [9.736, 11.605, 4.331], [12.68, 0.568, 4.591], [6.123, 11.557, 3.047], [2.966, 1.38, 5.807], [4.515, 7.086, 13.041], [8.026, 9.629, 12.128], [3.847, 5.204, 5.733], [2.999, 4.226, 0.999], [10.177, 3.122, 7.008], [13.168, 5.817, 8.445], [13.092, 10.498, 13.088], [4.876, 11.217, 6.911], [8.314, 5.925, 11.254], [13.295, 0.639, 11.326], [10.343, 0.845, 9.649], [5.724, 3.307, 7.634], [9.769, 11.91, 0.618], [4.835, 4.31, 11.062], [13.447, 4.293, 11.91], [4.672, 12.723, 0.063]], "Te": [[11.101, 5.519, 2.793], [10.447, 10.661, 7.667], [10.146, 2.228, 13.154], [7.3, 1.194, 2.33], [11.6, 10.762, 10.175], [5.941, 0.13, 9.972], [13.328, 4.013, 2.353], [1.547, 10.331, 8.949], [12.713, 8.387, 5.584], [8.903, 7.928, 4.551]]}}, "structure_relaxed_by_dft": {"cubic_cell_side_angstrom": 13.531, "positions_angstrom": {"As": [[2.9, 6.928, 3.05], [1.18, 9.249, 0.844], [0.274, 13.324, 7.609], [8.286, 3.305, 1.436], [11.4, 9.89, 1.508], [3.479, 12.929, 5.271], [5.016, 1.407, 12.015], [6.727, 10.618, 6.118], [12.975, 2.639, 10.098], [6.277, 8.462, 5.001], [4.831, 6.854, 11.076], [3.318, 8.979, 8.971], [2.221, 12.648, 8.984], [4.112, 0.407, 1.603], [9.508, 3.374, 3.587], [7.252, 12.364, 4.437], [8.954, 1.196, 8.062], [1.685, 5.688, 4.873], [0.02, 10.398, 2.724], [11.602, 7.571, 8.81], [1.081, 2.008, 6.829], [10.834, 5.802, 10.375], [1.528, 7.868, 6.093], [2.599, 1.832, 11.772], [12.149, 5.794, 6.075], [7.311, 2.539, 9.374], [2.271, 1.827, 0.672], [6.731, 9.69, 9.922], [5.871, 9.063, 2.629], [5.26, 4.443, 13.426], [0.468, 12.713, 1.981], [12.264, 2.529, 0.109], [9.384, 4.82, 8.564], [9.271, 8.296, 12.441], [6.489, 2.785, 5.74], [7.826, 4.706, 4.872], [8.939, 12.377, 11.092], [1.151, 12.07, 5.66], [7.777, 11.785, 8.978], [1.628, 13.119, 11.404], [4.512, 3.713, 4.486], [10.238, 13.475, 2.414], [8.279, 9.075, 2.029], [10.043, 6.688, 7.081]], "Se": [[1.622, 2.816, 9.08], [2.938, 8.943, 4.425], [2.544, 7.22, 10.453], [2.747, 12.021, 2.202], [8.562, 7.024, 0.863], [4.499, 10.398, 10.555], [0.855, 7.059, 1.79], [6.05, 5.272, 3.324], [9.59, 11.832, 4.113], [0.13, 0.174, 4.199], [6.019, 11.446, 2.611], [3.412, 1.465, 6.519], [4.825, 6.828, 13.484], [7.308, 9.742, 12.276], [3.599, 5.125, 6.213], [3.073, 4.065, 0.914], [10.348, 3.028, 7.301], [13.359, 5.976, 8.258], [12.644, 9.107, 13.116], [4.608, 11.496, 6.912], [8.6, 6.648, 10.838], [12.935, 0.377, 11.044], [9.803, 0.989, 10.308], [6.092, 3.914, 7.785], [10.781, 12.003, 0.543], [4.88, 4.449, 11.017], [13.498, 3.929, 12.099], [4.927, 12.851, 13.147]], "Te": [[11.129, 5.337, 3.011], [9.821, 10.445, 7.928], [10.101, 3.918, 13.193], [7.96, 0.73, 1.386], [10.909, 10.735, 10.464], [5.671, 0.483, 9.675], [13.118, 3.521, 2.432], [1.063, 10.308, 9.158], [12.555, 8.29, 5.255], [8.893, 8.195, 4.446]]}}, "run_times": ["a learned potential's quench at 0.5 K/ps in LAMMPS, 4 melts to a run, 4 runs (400 atoms): 4,706 to 7,000 s each on 4 vCPUs (AMD EPYC, Intel Xeon).", "a learned potential's quench of 6 small cells in LAMMPS (82 atoms): 233 s on 4 vCPUs (AMD EPYC).", "r²SCAN-D3 relaxation, 6 runs (80 to 82 atoms): 232 to 353 s each on 16 vCPUs (AMD EPYC, Intel Xeon).", "r²SCAN-D3 single point, 6 runs (80 to 82 atoms): 9 to 39 s each on 16 vCPUs (AMD EPYC, Intel Xeon).", "HSE06 single point, 6 runs (80 to 82 atoms): 39 to 99 s each on 16 vCPUs (AMD EPYC, Intel Xeon)."]}